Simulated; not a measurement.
{"material": "P-3m1 Ta₂C(0001) on P-31m BaSb₂O₆(10-11)", "family": "metals on semiconductors and insulators", "design": {"substrate": "BaSb2O6", "film": "Ta2C", "fit": 1}, "method": "One abrupt interface between two stoichiometric slabs in vacuum, at 0 K, with the film strained to the substrate. Indices are on the axes of each space group's standard setting. Each crystal was relaxed beforehand in r²SCAN+rVV10 in VASP. The learned potential PET-MAD ranked its faces and endings, and with D3 chose the arrangement, and but for magnetic metals and some other magnets set the film's thinning and inner displacements and each slab's far face, which DFT holds as they are. r²SCAN+rVV10 in our DFT code (PAW, 480 eV, dipole correction) relaxed up to 6 Å on each side of the interface, and the same atoms of each slab alone, for up to three pairs of endings. The values are those of the pair with the highest work of separation less the cost of its two cuts, which is the potential's less what the bare slabs gain in DFT. Band edges are those of the unstrained bulk crystals in HSE06, plus any spin–orbit shift from r²SCAN in VASP, lined up by the atoms' potentials in each slab's middle, and followed to the interface along any field there.", "check_against_measurements": {"summary": "The barriers were compared with published measurements on 249 pairs, whatever face was measured and with a pair's two barriers related by its measured gap, and were 0.45 eV off for electrons and 0.53 for holes (root mean square), with the largest misses on wide gaps. Their differences between two substrates under one metal beat predicting none, though for electrons only narrowly without the gaps of over 5 eV, but those between two metals on one substrate didn't: they were 0.44 eV off against 0.38, though 70% of those measured at 0.2 eV or more had the right sign. The works were compared with those of 62 pairs, mostly from liquid drops on ceramics or glass and then raised by 28% (the median by which the solid metals' calculated surface energies exceed their liquids' measured surface tensions), and were 0.76 J/m² too high on average, most of all on nitrides, SiC and diamond, and their differences were worse than predicting none (1.04 against 0.54 J/m²). The dipole is unchecked. Where two metals' barriers were calculated to differ by 0.65 eV or more, the measured difference was typically a third of that, so a ranking of metals is the calculation's, and may not hold in real contacts. The 25 electron barriers that were calculated at 0.6 eV or less, with 1.5 eV or more for holes, were 0.5 eV too low on average. About a fifth of the library was added after this comparison: most of its magnets, ordered alloys and semimetals, every crystal of over 24 atoms, and those with Pr, Nd or a noble gas. Eleven electron barriers with those metals, seven of them Cr's, were then 0.77 eV off, or 0.43 without Cr on BN, which was 2.2 eV too low. Three more were stopped unfinished.", "properties": {"electron barrier": {"bar": "missed, with an error in a change of substrate of 0.63 eV, against a bar of 0.40 and 1.31 for predicting no change", "least_change_taken_as_resolved": "0.65 eV"}, "hole barrier": {"bar": "missed, with an error in a change of substrate of 0.80 eV, against a bar of 0.40 and 1.71 for predicting no change", "least_change_taken_as_resolved": "0.8 eV"}}, "failed": {"a barrier's change between two metals on one substrate": "an error of 0.44 eV, against a bar of 0.40 and 0.38 for predicting no change", "work of separation": "an error in a change of 1.04 J/m², against a bar of 0.45 and 0.54 for predicting no change"}}, "known_limit": "Against measurements of liquid metals on crystals with a gap, this method's works of separation did worse than predicting no change. They are those of ideal, clean faces, and can be many times the measured ones, above all on diamond, SiC and nitrides.", "warnings": ["Nothing tests how far the two crystals would react in time, or whether this interface could be grown. Other faces, endings or oxygen contents can give very different values."], "caution": "Some of these results are doubtful; see the notes after them.", "substrate": {"formula": "BaSb2O6", "space_group": "P-31m", "lattice_lengths_A": [5.313, 5.313, 5.758], "face": "(10-11)", "cells_in_the_ending": 1, "outer_planes_before_relaxing": "O₂, Sb at 0.5 Å, BaO at 1.0 Å, O at 1.4 Å", "on_the_relaxed_bare_face": "each element's outermost atom lies at a depth of 0.0 Å for O, 0.7 Å for Sb and 1.0 Å for Ba", "hse06_gap_eV": 4.87, "r2scan_rvv10_gap_without_spin_orbit_coupling_eV": 3.77, "spin_orbit_coupling_included": true, "bare_ionisation_energy_eV": 8.55, "bare_electron_affinity_eV": 3.69}, "film": {"formula": "Ta2C", "space_group": "P-3m1", "lattice_lengths_A": [3.103, 3.103, 4.935], "face": "(0001)", "cells_in_the_ending": 1, "outer_planes_before_relaxing": "Ta, C at 1.3 Å, Ta at 2.5 Å", "on_the_relaxed_bare_face": "each element's outermost atom lies at a depth of 0.0 Å for Ta and 1.3 Å for C", "note": "The lattice lengths are the unstrained crystal's, and the bare levels the strained film's.", "bare_work_function_eV": 5.08}, "fit": "5 cells of Ta₂C(0001) on 1 of BaSb₂O₆(10-11), with [1-100] along [1-210], in 39.2 Å² and 99 atoms; the film is strained by −1.1% and −5.0% in the plane and +2.3% along its normal", "values": {"electron_barrier_eV": 0.93, "hole_barrier_eV": 3.93, "work_of_separation_J_per_m2": 3.82, "shortest_distance_across_A": 2.03, "interface_dipole_eV": 0.46}, "standard_errors": {}, "definitions": {"electron_barrier_eV": "The substrate's conduction edge less the Fermi level.", "hole_barrier_eV": "The Fermi level less the substrate's valence edge.", "work_of_separation_J_per_m2": "The energy to part the interface into two relaxed slabs, with the film still strained.", "shortest_distance_across_A": "The shortest distance between an atom of the substrate and one of the film.", "interface_dipole_eV": "How far joining raises the film's levels against the substrate's, from where a common vacuum level puts them."}, "search": ["the learned potential PET-MAD, with D3's dispersion, relaxed 32 placings, and has a work of separation of 4.06 J/m² for this one", "BaSb₂O₆ ends, before relaxing and in one cell of its face, in O₂, Sb at 0.5 Å, BaO at 1.0 Å, O at 1.4 Å", "Ta₂C ends, before relaxing and in one cell of its face, in Ta, C at 1.3 Å, Ta at 2.5 Å"], "other_endings": [], "bonding": "shortest distance across 2.03 Å (Ta–O, the film's atom first); contacts within 1.17 times their covalent radii and 0.7 Å of both atoms' shortest: Ta–O 17.9 per nm² at 2.03–2.20 Å, Ta–Sb 2.6 per nm² at 2.78 Å", "structure": {"cell_A": [[5.313, 0.0, 0.0], [-2.657, 7.371, 0.0], [0.0, 0.0, 50.4]], "symbols": "O O Sb O Ba O Sb O O O O Sb O Ba O Sb O O O O Sb O Ba O Sb O O O O Sb O Ba O Sb O O O O Sb O Ba O Sb O O O O Sb O Ba O Sb O O Ta C Ta Ta C Ta Ta C Ta Ta C Ta Ta C Ta Ta C Ta Ta C Ta Ta C Ta Ta C Ta Ta C Ta Ta C Ta Ta C Ta Ta C Ta Ta C Ta Ta C Ta", "substrate_atoms": 54, "positions_from_the_learned_potential_A": [[1.59, 4.4, 7.63], [0.39, 1.65, 7.59], [0.04, 3.34, 8.3], [-0.99, 5.06, 8.34], [2.54, 0.35, 8.62], [3.63, 2.74, 9.14], [2.65, 4.48, 9.29], [2.05, 6.35, 9.74], [1.06, 3.46, 9.98], [1.65, 0.09, 11.14], [3.31, 4.65, 11.18], [2.66, 6.46, 11.66], [4.3, 0.77, 12.0], [-0.04, 3.26, 12.34], [1.02, 5.73, 12.56], [2.66, 0.04, 12.88], [2.04, 1.88, 13.38], [-1.64, 6.39, 13.39], [-1.02, 2.98, 14.76], [3.27, 0.13, 14.77], [2.66, 1.96, 15.27], [1.64, 3.65, 15.59], [2.66, 6.12, 15.87], [1.02, 1.23, 16.16], [0.0, 2.92, 16.47], [-0.61, 4.75, 16.97], [3.68, 1.9, 16.99], [1.64, 5.85, 18.35], [0.61, 3.0, 18.37], [-0.0, 4.83, 18.87], [-1.02, 6.52, 19.18], [2.66, 1.63, 19.47], [3.68, 4.1, 19.75], [2.66, 5.79, 20.07], [4.7, 0.25, 20.56], [1.02, 4.77, 20.58], [1.64, 1.36, 21.95], [-2.04, 5.87, 21.96], [-0.0, 0.33, 22.46], [4.3, 2.04, 22.76], [-0.08, 4.54, 23.12], [1.04, 6.99, 23.39], [2.67, 1.33, 23.65], [1.93, 3.12, 24.15], [1.04, 0.26, 24.18], [3.6, 4.42, 26.05], [3.33, 1.42, 25.49], [2.13, 3.07, 26.16], [0.94, 4.93, 26.28], [2.38, 7.16, 26.36], [-0.43, 2.83, 28.12], [-0.49, 4.76, 27.6], [0.64, 0.06, 28.89], [2.35, 2.89, 29.02], [-0.27, 4.36, 42.81], [0.62, 2.88, 41.51], [4.18, 2.88, 40.21], [-0.22, 4.35, 37.76], [0.67, 2.88, 36.47], [4.22, 2.88, 35.18], [-0.19, 4.34, 32.7], [0.73, 2.87, 31.41], [4.25, 2.87, 30.01], [-0.27, 7.3, 42.81], [0.62, 5.83, 41.51], [-1.14, 5.83, 40.21], [-0.22, 7.3, 37.76], [0.67, 5.83, 36.47], [-1.1, 5.83, 35.18], [-0.18, 7.3, 32.75], [0.7, 5.85, 31.47], [-1.02, 5.87, 30.1], [2.39, 5.83, 42.81], [3.28, 4.35, 41.51], [1.52, 4.35, 40.21], [2.43, 5.83, 37.76], [3.33, 4.35, 36.47], [1.56, 4.35, 35.18], [2.47, 5.81, 32.76], [3.38, 4.35, 31.42], [1.63, 4.34, 30.23], [2.39, 2.88, 42.81], [3.28, 1.41, 41.51], [1.52, 1.4, 40.21], [2.43, 2.88, 37.76], [3.33, 1.41, 36.47], [1.56, 1.4, 35.18], [2.48, 2.86, 32.73], [3.39, 1.4, 31.43], [1.63, 1.36, 30.16], [-0.27, 1.41, 42.81], [-2.03, 7.3, 41.51], [1.52, 7.3, 40.21], [-0.22, 1.41, 37.76], [-1.99, 7.3, 36.47], [1.56, 7.3, 35.18], [-0.18, 1.42, 32.72], [-1.95, 7.27, 31.52], [1.69, 7.27, 30.21]], "relaxed_positions_A": [[1.59, 4.4, 7.63], [0.39, 1.65, 7.59], [0.04, 3.34, 8.3], [-0.99, 5.06, 8.34], [2.54, 0.35, 8.62], [3.63, 2.74, 9.14], [2.65, 4.48, 9.29], [2.05, 6.35, 9.74], [1.06, 3.46, 9.98], [1.65, 0.09, 11.14], [3.31, 4.65, 11.18], [2.66, 6.46, 11.66], [4.3, 0.77, 12.0], [-0.04, 3.26, 12.34], [1.02, 5.73, 12.56], [2.66, 0.04, 12.88], [2.04, 1.88, 13.38], [-1.64, 6.39, 13.39], [-1.02, 2.98, 14.76], [3.27, 0.13, 14.77], [2.66, 1.96, 15.27], [1.64, 3.65, 15.59], [2.66, 6.12, 15.87], [1.02, 1.23, 16.16], [0.0, 2.92, 16.47], [-0.61, 4.75, 16.97], [3.68, 1.9, 16.99], [1.64, 5.85, 18.35], [0.61, 3.0, 18.37], [0.0, 4.83, 18.87], [-1.02, 6.52, 19.18], [2.66, 1.63, 19.47], [3.68, 4.1, 19.75], [2.66, 5.79, 20.07], [4.7, 0.25, 20.56], [1.02, 4.77, 20.58], [1.64, 1.36, 21.95], [-2.04, 5.87, 21.96], [0.0, 0.33, 22.46], [4.3, 2.03, 22.75], [-0.12, 4.54, 23.21], [1.04, 6.98, 23.36], [2.67, 1.32, 23.64], [1.93, 3.1, 24.15], [1.05, 0.24, 24.17], [3.62, 4.38, 26.02], [3.33, 1.39, 25.48], [2.15, 3.06, 26.16], [0.94, 4.91, 26.24], [2.39, 7.13, 26.36], [-0.42, 2.86, 28.12], [-0.47, 4.78, 27.58], [0.61, 0.2, 28.85], [2.35, 3.02, 28.95], [-0.3, 4.51, 42.76], [0.59, 3.03, 41.45], [4.15, 3.03, 40.15], [-0.25, 4.5, 37.71], [0.64, 3.03, 36.42], [4.19, 3.03, 35.13], [-0.21, 4.5, 32.64], [0.71, 3.02, 31.33], [4.24, 3.05, 30.03], [-0.3, 7.45, 42.76], [0.59, 5.98, 41.45], [-1.17, 5.98, 40.15], [-0.25, 7.45, 37.71], [0.64, 5.98, 36.42], [-1.13, 5.98, 35.13], [-0.19, 7.45, 32.7], [0.7, 5.99, 31.43], [-1.0, 6.02, 30.01], [2.36, 5.98, 42.76], [3.25, 4.5, 41.45], [1.49, 4.5, 40.15], [2.41, 5.98, 37.71], [3.3, 4.5, 36.42], [1.53, 4.5, 35.13], [2.47, 5.96, 32.7], [3.38, 4.5, 31.37], [1.64, 4.5, 30.17], [2.36, 3.03, 42.76], [3.25, 1.56, 41.45], [1.49, 1.56, 40.15], [2.41, 3.03, 37.71], [3.3, 1.56, 36.42], [1.53, 1.55, 35.13], [2.45, 3.01, 32.65], [3.38, 1.55, 31.38], [1.62, 1.51, 30.09], [-0.3, 1.56, 42.76], [-2.06, 7.45, 41.45], [1.49, 7.45, 40.15], [-0.25, 1.56, 37.71], [-2.02, 7.45, 36.42], [1.53, 7.45, 35.13], [-0.2, 1.57, 32.67], [-1.95, 7.42, 31.47], [1.67, 7.41, 30.17]], "largest_force_eV_per_A": 0.077}, "notes_on_the_results": {"warnings": ["The joined cell has rearranged, moving an atom of O in BaSb₂O₆ by 2.4 Å, and another search could end elsewhere.", "The crystals have begun to react or mix, and the values include that. These atoms have lost at least half of their shortest bonds to their own crystal, and are bonded to the other: 3 O of BaSb₂O₆ (from Sb to Ta)."]}, "run_times": ["structure search with the learned potential PET-MAD and D3 (99 atoms): 263 s on 16 vCPUs (AMD EPYC).", "r²SCAN+rVV10 potentials and edges of a bulk crystal in our DFT code (9 atoms): 5 s on 16 vCPUs (AMD EPYC).", "HSE06 band edges of a bulk crystal in our DFT code (9 atoms): 8 s on 16 vCPUs (AMD EPYC).", "r²SCAN+rVV10 relaxation of a slab in our DFT code, 3 runs (45 to 99 atoms): 32 to 776 s each on 16 vCPUs (AMD EPYC, Intel Xeon).", "r²SCAN+rVV10 single point of a slab in our DFT code, 3 runs (45 to 99 atoms): 35 to 321 s each on 16 vCPUs (AMD EPYC, Intel Xeon)."]}